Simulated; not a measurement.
{"material": "Fm-3m ThN(100) on C2/m SrBi₂O₄(100)", "family": "metals on semiconductors and insulators", "design": {"substrate": "SrBi2O4", "film": "ThN", "fit": 1}, "method": "One abrupt interface between two stoichiometric slabs in vacuum, at 0 K, with the film strained to the substrate. Indices are on the axes of each space group's standard setting. Each crystal was relaxed beforehand in r²SCAN+rVV10 in VASP. The learned potential PET-MAD ranked its faces and endings, and with D3 chose the arrangement, and but for magnetic metals and some other magnets set the film's thinning and inner displacements and each slab's far face, which DFT holds as they are. r²SCAN+rVV10 in our DFT code (PAW, 480 eV, dipole correction) relaxed up to 6 Å on each side of the interface, and the same atoms of each slab alone, for up to three pairs of endings. The values are those of the pair with the highest work of separation less the cost of its two cuts, which is the potential's less what the bare slabs gain in DFT. Band edges are those of the unstrained bulk crystals in HSE06, plus any spin–orbit shift from r²SCAN in VASP, lined up by the atoms' potentials in each slab's middle, and followed to the interface along any field there.", "check_against_measurements": {"summary": "The barriers were compared with published measurements on 249 pairs, whatever face was measured and with a pair's two barriers related by its measured gap, and were 0.45 eV off for electrons and 0.53 for holes (root mean square), with the largest misses on wide gaps. Their differences between two substrates under one metal beat predicting none, though for electrons only narrowly without the gaps of over 5 eV, but those between two metals on one substrate didn't: they were 0.44 eV off against 0.38, though 70% of those measured at 0.2 eV or more had the right sign. The works were compared with those of 62 pairs, mostly from liquid drops on ceramics or glass and then raised by 28% (the median by which the solid metals' calculated surface energies exceed their liquids' measured surface tensions), and were 0.76 J/m² too high on average, most of all on nitrides, SiC and diamond, and their differences were worse than predicting none (1.04 against 0.54 J/m²). The dipole is unchecked. Where two metals' barriers were calculated to differ by 0.65 eV or more, the measured difference was typically a third of that, so a ranking of metals is the calculation's, and may not hold in real contacts. The 25 electron barriers that were calculated at 0.6 eV or less, with 1.5 eV or more for holes, were 0.5 eV too low on average. About a fifth of the library was added after this comparison: most of its magnets, ordered alloys and semimetals, every crystal of over 24 atoms, and those with Pr, Nd or a noble gas. Eleven electron barriers with those metals, seven of them Cr's, were then 0.77 eV off, or 0.43 without Cr on BN, which was 2.2 eV too low. Three more were stopped unfinished.", "properties": {"electron barrier": {"bar": "missed, with an error in a change of substrate of 0.63 eV, against a bar of 0.40 and 1.31 for predicting no change", "least_change_taken_as_resolved": "0.65 eV"}, "hole barrier": {"bar": "missed, with an error in a change of substrate of 0.80 eV, against a bar of 0.40 and 1.71 for predicting no change", "least_change_taken_as_resolved": "0.8 eV"}}, "failed": {"a barrier's change between two metals on one substrate": "an error of 0.44 eV, against a bar of 0.40 and 0.38 for predicting no change", "work of separation": "an error in a change of 1.04 J/m², against a bar of 0.45 and 0.54 for predicting no change"}}, "known_limit": "Against measurements of liquid metals on crystals with a gap, this method's works of separation did worse than predicting no change. They are those of ideal, clean faces, and can be many times the measured ones, above all on diamond, SiC and nitrides. Our DFT code often warns that a k-mesh, which is shifted off Γ, lacks the crystal's symmetry. For 107 bulk crystals with that warning, the HSE06 gaps were within 0.1 eV of VASP's. Its effect on the slabs is untested.", "warnings": ["Nothing tests how far the two crystals would react in time, or whether this interface could be grown. Other faces, endings or oxygen contents can give very different values."], "caution": "Some of these results are doubtful; see the notes after them.", "substrate": {"formula": "SrBi2O4", "space_group": "C2/m", "lattice_lengths_A": [19.207, 4.337, 6.036], "face": "(100)", "cells_in_the_ending": 1, "outer_planes_before_relaxing": "BiO₂, Bi at 0.4 Å, O at 1.9 Å, O at 2.5 Å", "on_the_relaxed_bare_face": "each element's outermost atom lies at a depth of 0.0 Å for Bi, 0.3 Å for O and 3.1 Å for Sr", "hse06_gap_eV": 3.53, "r2scan_rvv10_gap_without_spin_orbit_coupling_eV": 2.99, "spin_orbit_coupling_included": true, "bare_ionisation_energy_eV": 5.39, "bare_electron_affinity_eV": 1.85}, "film": {"formula": "ThN", "space_group": "Fm-3m", "lattice_lengths_A": [5.16, 5.16, 5.16], "face": "(100)", "cells_in_the_ending": 1, "outer_planes_before_relaxing": "ThN, ThN at 2.6 Å", "on_the_relaxed_bare_face": "each element's outermost atom lies at a depth of 0.0 Å for Th and 0.0 Å for N", "note": "The lattice lengths are the unstrained crystal's, and the bare levels the strained film's.", "bare_work_function_eV": 2.54}, "fit": "6 cells of ThN(100) on 3 of SrBi₂O₄(100), with [011] along [011], in 78.5 Å² and 144 atoms; the film is strained by +1.9% and −3.6% in the plane and +0.8% along its normal", "values": {"electron_barrier_eV": 0.08, "hole_barrier_eV": 3.45, "work_of_separation_J_per_m2": 2.78, "shortest_distance_across_A": 2.22, "interface_dipole_eV": 0.6}, "standard_errors": {}, "definitions": {"electron_barrier_eV": "The substrate's conduction edge less the Fermi level.", "hole_barrier_eV": "The Fermi level less the substrate's valence edge.", "work_of_separation_J_per_m2": "The energy to part the interface into two relaxed slabs, with the film still strained.", "shortest_distance_across_A": "The shortest distance between an atom of the substrate and one of the film.", "interface_dipole_eV": "How far joining raises the film's levels against the substrate's, from where a common vacuum level puts them."}, "search": ["the learned potential PET-MAD, with D3's dispersion, relaxed 32 placings, and has a work of separation of 2.34 J/m² for this one", "SrBi₂O₄ ends, before relaxing and in one cell of its face, in BiO₂, Bi at 0.4 Å, O at 1.9 Å, O at 2.5 Å", "ThN ends, before relaxing and in one cell of its face, in ThN, ThN at 2.6 Å"], "other_endings": [], "bonding": "shortest distance across 2.22 Å (Th–O, the film's atom first); contacts within 1.17 times their covalent radii and 0.7 Å of both atoms' shortest: Th–O 17.8 per nm² at 2.22–2.62 Å", "structure": {"cell_A": [[4.337, 6.036, 0.0], [-8.675, 6.036, 0.0], [0.0, 0.0, 43.2]], "symbols": "Bi O O Bi O O Sr Sr O O Bi O O Bi Bi O O Bi O O Sr Sr O O Bi O O Bi Bi O O Bi O O Sr Sr O O Bi O O Bi Bi O O Bi O O Sr Sr O O Bi O O Bi Bi O O Bi O O Sr Sr O O Bi O O Bi Bi O O Bi O O Sr Sr O O Bi O O Bi Th N Th N Th N Th N Th N Th N Th N Th N Th N Th N Th N Th N Th N Th N Th N Th N Th N Th N Th N Th N Th N Th N Th N Th N Th N Th N Th N Th N Th N Th N", "substrate_atoms": 84, "positions_from_the_learned_potential_A": [[-2.17, 9.14, 6.7], [-4.33, 9.77, 7.0], [-6.5, 5.21, 7.05], [-4.34, 11.93, 7.13], [-2.17, 8.42, 8.6], [-4.34, 5.84, 9.14], [-4.34, 9.46, 9.76], [-2.17, 6.59, 10.28], [-2.17, 10.22, 10.91], [-4.34, 7.63, 11.45], [-2.17, 10.15, 12.93], [-4.34, 10.83, 13.07], [-2.17, 6.28, 13.08], [-0.0, 6.93, 13.37], [-4.34, 9.82, 16.25], [-2.17, 10.47, 16.54], [-4.34, 11.95, 16.55], [-2.17, 6.6, 16.69], [-4.34, 3.08, 18.17], [-2.14, 6.56, 18.74], [-2.05, 10.16, 19.32], [-4.29, 7.2, 19.74], [-8.13, 5.71, 21.41], [-2.97, 8.84, 21.27], [-4.18, 4.48, 22.72], [-3.01, 10.83, 24.31], [-5.11, 7.91, 24.31], [-1.86, 8.15, 23.03], [2.17, 3.1, 6.7], [0.0, 3.73, 7.0], [2.17, 5.21, 7.05], [-0.0, 5.89, 7.13], [-6.5, 8.42, 8.6], [-4.34, 11.88, 9.14], [0.0, 3.43, 9.76], [-6.5, 6.59, 10.28], [2.17, 4.19, 10.91], [0.0, 1.6, 11.45], [2.17, 4.11, 12.93], [0.0, 4.8, 13.07], [-6.51, 6.28, 13.08], [-4.34, 6.93, 13.37], [0.0, 3.79, 16.25], [2.17, 4.43, 16.54], [0.0, 5.92, 16.55], [-6.51, 6.6, 16.69], [-4.34, 9.12, 18.17], [-6.53, 6.55, 18.74], [2.08, 3.89, 19.17], [-0.15, 1.26, 19.74], [0.13, 4.59, 20.47], [-6.1, 8.48, 21.23], [-4.51, 9.99, 22.41], [0.87, 1.84, 24.17], [2.87, 4.91, 24.5], [-6.51, 6.85, 22.6], [-2.17, 3.1, 6.7], [-4.33, 3.73, 7.0], [-2.17, 5.21, 7.05], [-4.34, 5.89, 7.13], [-2.17, 2.38, 8.6], [0.0, 5.84, 9.14], [-4.34, 3.43, 9.76], [2.17, 6.59, 10.28], [-2.17, 4.19, 10.91], [0.0, 7.63, 11.45], [-2.17, 4.11, 12.93], [-4.34, 4.8, 13.07], [2.17, 6.28, 13.08], [-0.0, 0.89, 13.37], [-4.34, 3.79, 16.25], [-2.17, 4.43, 16.54], [-4.34, 5.92, 16.55], [2.17, 6.6, 16.69], [-0.0, 3.08, 18.17], [2.23, 6.31, 18.71], [-2.21, 4.15, 19.37], [0.12, 7.1, 19.74], [-4.42, 4.88, 20.64], [-2.22, 2.17, 20.8], [0.11, 4.91, 22.5], [-2.32, 5.8, 24.8], [-1.13, 6.53, 21.88], [-1.9, 2.51, 22.86], [0.99, 7.83, 36.5], [-0.82, 2.31, 36.41], [-0.82, 2.3, 33.96], [0.98, 7.84, 34.11], [0.98, 7.84, 31.44], [-0.83, 2.3, 31.44], [-0.81, 2.24, 28.83], [0.99, 7.79, 28.76], [0.89, 7.72, 26.23], [-1.15, 2.24, 26.48], [3.88, 5.82, 36.5], [-6.61, 6.33, 36.41], [-6.61, 6.32, 33.96], [3.87, 5.82, 34.11], [3.87, 5.82, 31.44], [-6.61, 6.33, 31.44], [-6.57, 6.41, 28.83], [3.88, 5.85, 28.99], [-0.01, 0.25, 25.48], [-6.5, 6.32, 26.57], [-1.91, 9.85, 36.5], [-3.71, 4.32, 36.41], [-3.71, 4.31, 33.96], [-1.91, 9.85, 34.11], [-1.91, 9.85, 31.44], [-3.72, 4.32, 31.44], [-3.75, 4.32, 28.88], [-1.94, 9.92, 28.85], [-1.92, 9.96, 26.13], [-3.84, 4.08, 26.56], [-1.18, 4.82, 36.5], [1.35, 5.33, 36.41], [1.35, 5.32, 33.96], [-1.19, 4.82, 34.11], [-1.19, 4.82, 31.44], [1.34, 5.32, 31.44], [1.34, 5.27, 28.85], [-1.23, 4.77, 28.81], [-1.24, 4.63, 26.22], [0.96, 5.36, 26.56], [1.71, 2.8, 36.5], [-4.44, 9.35, 36.41], [-4.44, 9.34, 33.96], [1.7, 2.81, 34.11], [1.7, 2.81, 31.44], [-4.44, 9.35, 31.44], [-4.42, 9.39, 28.86], [1.71, 2.85, 28.97], [2.21, 3.2, 25.61], [-4.29, 9.25, 26.61], [-4.07, 6.83, 36.5], [-1.55, 7.34, 36.41], [-1.55, 7.33, 33.96], [-4.08, 6.83, 34.11], [-4.08, 6.83, 31.44], [-1.55, 7.33, 31.44], [-1.6, 7.33, 28.89], [-4.06, 6.83, 28.91], [-3.92, 6.87, 25.87], [-1.45, 7.63, 26.62]], "relaxed_positions_A": [[-2.17, 9.14, 6.7], [-4.33, 9.77, 7.0], [-6.5, 5.21, 7.05], [-4.34, 11.93, 7.13], [-2.17, 8.42, 8.6], [-4.34, 5.84, 9.14], [-4.34, 9.46, 9.76], [-2.17, 6.59, 10.28], [-2.17, 10.22, 10.91], [-4.34, 7.63, 11.45], [-2.17, 10.15, 12.93], [-4.34, 10.83, 13.07], [-2.17, 6.28, 13.08], [0.0, 6.93, 13.37], [-4.34, 9.82, 16.25], [-2.17, 10.47, 16.54], [-4.34, 11.95, 16.55], [-2.17, 6.6, 16.69], [-4.34, 3.08, 18.17], [-2.16, 6.59, 18.72], [-2.21, 10.18, 19.34], [-4.38, 7.19, 19.88], [-8.66, 5.11, 20.51], [-2.95, 8.8, 21.45], [-3.88, 4.43, 22.62], [-3.92, 10.63, 25.26], [-5.84, 7.67, 24.82], [-1.76, 8.2, 23.13], [2.17, 3.1, 6.7], [0.0, 3.73, 7.0], [2.17, 5.21, 7.05], [-0.0, 5.89, 7.13], [-6.5, 8.42, 8.6], [-4.34, 11.88, 9.14], [0.0, 3.43, 9.76], [-6.5, 6.59, 10.28], [2.17, 4.19, 10.91], [0.0, 1.6, 11.45], [2.17, 4.11, 12.93], [0.0, 4.8, 13.07], [-6.51, 6.28, 13.08], [-4.34, 6.93, 13.37], [0.0, 3.79, 16.25], [2.17, 4.43, 16.54], [0.0, 5.92, 16.55], [-6.51, 6.6, 16.69], [-4.34, 9.12, 18.17], [-6.53, 6.55, 18.72], [2.19, 4.14, 19.16], [-0.04, 1.36, 19.92], [0.11, 4.73, 20.41], [-5.98, 8.79, 21.04], [-4.69, 9.96, 22.12], [0.45, 3.18, 25.05], [2.6, 6.15, 25.18], [-6.13, 6.38, 22.98], [-2.17, 3.1, 6.7], [-4.33, 3.73, 7.0], [-2.17, 5.21, 7.05], [-4.34, 5.89, 7.13], [-2.17, 2.38, 8.6], [0.0, 5.84, 9.14], [-4.34, 3.43, 9.76], [2.17, 6.59, 10.28], [-2.17, 4.19, 10.91], [0.0, 7.63, 11.45], [-2.17, 4.11, 12.93], [-4.34, 4.8, 13.07], [2.17, 6.28, 13.08], [0.0, 0.89, 13.37], [-4.34, 3.79, 16.25], [-2.17, 4.43, 16.54], [-4.34, 5.92, 16.55], [2.17, 6.6, 16.69], [0.0, 3.08, 18.17], [2.2, 6.56, 18.69], [-2.2, 4.15, 19.34], [0.1, 7.2, 19.87], [-4.46, 4.8, 20.58], [-2.26, 2.28, 20.94], [0.09, 4.82, 22.47], [-2.64, 5.45, 24.98], [-1.27, 6.48, 22.01], [-1.5, 2.22, 22.93], [0.85, 7.46, 36.99], [-0.96, 1.93, 36.91], [-0.95, 1.92, 34.45], [0.85, 7.46, 34.6], [0.85, 7.46, 31.94], [-0.96, 1.93, 31.94], [-0.95, 1.92, 29.29], [0.88, 7.45, 29.23], [1.01, 7.36, 26.49], [-1.18, 2.07, 27.04], [3.75, 5.45, 36.99], [-6.74, 5.96, 36.91], [-6.74, 5.95, 34.45], [3.74, 5.45, 34.6], [3.74, 5.45, 31.94], [-6.74, 5.95, 31.94], [-6.75, 5.98, 29.26], [3.76, 5.44, 29.53], [0.44, 0.84, 25.54], [-6.51, 5.86, 26.99], [-2.04, 9.47, 36.99], [-3.85, 3.94, 36.91], [-3.85, 3.94, 34.45], [-2.04, 9.47, 34.6], [-2.04, 9.47, 31.94], [-3.85, 3.94, 31.94], [-3.85, 3.94, 29.2], [-2.09, 9.51, 29.2], [-2.22, 9.56, 26.5], [-3.98, 3.83, 26.93], [-1.31, 4.44, 36.99], [1.21, 4.95, 36.91], [1.21, 4.94, 34.45], [-1.32, 4.44, 34.6], [-1.32, 4.44, 31.94], [1.21, 4.95, 31.94], [1.21, 4.92, 29.31], [-1.33, 4.44, 29.37], [-1.21, 4.33, 26.25], [0.95, 5.06, 27.07], [1.58, 2.43, 36.99], [-4.57, 8.97, 36.91], [-4.57, 8.97, 34.45], [1.57, 2.43, 34.6], [1.57, 2.43, 31.94], [-4.58, 8.97, 31.94], [-4.6, 8.95, 29.28], [1.57, 2.43, 29.55], [2.63, 3.91, 25.64], [-4.4, 8.68, 27.05], [-4.21, 6.45, 36.99], [-1.68, 6.96, 36.91], [-1.68, 6.95, 34.45], [-4.21, 6.45, 34.6], [-4.21, 6.45, 31.94], [-1.68, 6.96, 31.94], [-1.67, 6.96, 29.2], [-4.21, 6.43, 29.42], [-4.27, 6.44, 26.16], [-1.5, 7.18, 26.94]], "largest_force_eV_per_A": 0.168}, "notes_on_the_results": {"warnings": ["The joined cell has rearranged, moving an atom of O in SrBi₂O₄ by 3.7 Å and an atom of Th in ThN by 2.1 Å, and another search could end elsewhere.", "The crystals have begun to react or mix, and the values include that. These atoms have lost at least half of their shortest bonds to their own crystal, and are bonded to the other: 5 Bi of SrBi₂O₄ (from O to Th), 5 O of SrBi₂O₄ (from Bi to Th) and 2 Th of ThN (from N to O).", "Relaxation hadn't settled in the joined cell (0.17 eV/Å)."]}, "run_times": ["structure search with the learned potential PET-MAD and D3 (144 atoms): 295 s on 16 vCPUs (Intel Xeon).", "r²SCAN+rVV10 potentials and edges of a bulk crystal in our DFT code (14 atoms): 9 s on 16 vCPUs (AMD EPYC).", "HSE06 band edges of a bulk crystal in our DFT code (14 atoms): 13 s on 16 vCPUs (AMD EPYC).", "r²SCAN+rVV10 relaxation of a slab in our DFT code, 4 runs (60 to 144 atoms): 241 to 4,325 s each on 16 vCPUs (AMD EPYC, Intel Xeon).", "r²SCAN+rVV10 single point of a slab in our DFT code, 2 runs (60 to 144 atoms): 161 to 2,282 s each on 16 vCPUs (AMD EPYC, Intel Xeon).", "r²SCAN+rVV10 relaxation of a slab in our DFT code (84 atoms): 34 s on 16 vCPUs (AMD EPYC).", "r²SCAN+rVV10 single point of a slab in our DFT code (84 atoms): 83 s on 16 vCPUs (Intel Xeon)."]}